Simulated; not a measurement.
{"property": "segregation of a dopant, solute or vacancy to a planar fault", "host": "Al3Sc", "host_structure": "L1₂", "fault": "antiphase boundary on (1 1 1), with a shift of 1/2[1 -1 0]", "guest": "Ga on a site of Al", "series": ["Guests on sites of Al at the antiphase boundary on (1 1 1), with a shift of 1/2[1 -1 0] in L1₂ Al3Sc"], "definition": "A segregation energy is that of the cell with the guest at a site, less that with it at the reference, 10.6 Å from the fault's middle. A negative one means that the fault binds the guest.", "method": "r²SCAN in VASP 6.6.1, with plane waves and PAW, in a fixed periodic cell of 120 sites, in which the faults lie 24 Å apart and the guest 10.0 Å from its images. The learned potential PET-MAD, which knows no charge, relaxed 15 starts, with the guest or its neighbours pushed off each site. r²SCAN relaxed every atom, from each ideal site, with no shake to break a start's symmetry. It took the PAW files Sc_sv, Al and Ga_d, and our own optimiser moved the atoms. Any Bader charges are critic2's, on VASP's grid, and any moments are within the PAW spheres. The plane waves had a cutoff of 350 eV, with Gaussian smearing of 0.2 eV, and energies are taken to zero width. It was relaxed on 3×3×1 k-points, and its energy is on 7×7×2. Each final structure was run with and without spin, on the coarser mesh, and the lower state kept. PBEsol and RPBE repeated the main sites as single points on r²SCAN's structures, at 350 and 350 eV. The structures were scaled by 0.997 for PBEsol and 1.012 for RPBE, which brings the pure host to that functional's own volume. There is no spin–orbit coupling, and no vibration or temperature. Neighbours are listed out to 3.52 Å, or to 1.22 times the nearest one's distance if that is more. The clean fault's and the perfect crystal's values are from smaller cells, with their own meshes and cutoffs.", "known_errors": "These segregation energies haven't been checked against measurements. Wider or longer cells, or denser k-meshes, moved the energies of ten substitutional solutes in nonmagnetic elemental metals by 0.005 eV (5%) on average, and at most by 0.02. Larger cells weren't tried in compounds. A search with three times the starts and no symmetry changed one of 13 cases drawn at random, none of them an interstitial, by over 0.01 eV. That was Ni in TiN, by 0.06, which can leave its site in several directions. A metal's expansion is an estimate, corrected by the finer mesh's stress and a guessed stiffness, and can differ by 0.05 Å from its relaxed structure's. Any checks and tests that are quoted were made in another program, our DFT code, on like cells. On six nonmagnetic solutes in metals, the two programs' segregation energies differed on average by 0.005 eV (6%) in r²SCAN, and 0.006 (9%) in PBEsol and RPBE.", "segregation_energy_on_the_site_nearest_the_fault's_middle_eV": {"r2SCAN": 0.005, "PBEsol": 0.004, "RPBE": -0.006}, "agreement": "Every method is within 0.01 of zero.", "lowest_site_near_the_fault": {"height_ang": -3.53, "segregation_energy_eV": {"r2SCAN": -0.029, "PBEsol": -0.025, "RPBE": -0.028}}, "sites": [{"height_ang": -1.05, "segregation_energy_eV": {"r2SCAN": 0.005, "PBEsol": 0.004, "RPBE": -0.006}, "r2SCAN": {"without_the_guest": {"neighbours_ang": "1 Al at 2.795, 2 Al at 2.882, 1 Sc at 2.892, 2 Al at 2.897, 1 Sc at 2.900, 1 Al at 2.917, 1 Al at 2.965, 1 Sc at 2.984, 1 Al at 2.989, 1 Sc at 3.034"}, "neighbours_ang": "1 Al at 2.792, 1 Sc at 2.875, 1 Sc at 2.883, 1 Al at 2.890, 1 Al at 2.903, 2 Al at 2.909, 1 Al at 2.917, 1 Sc at 2.975, 1 Al at 2.993, 1 Sc at 3.014, 1 Al at 3.017", "move_off_the_site_ang": 0.01, "bader_charge_e": -1.1, "segregation_on_the_coarser_mesh_eV": 0.006}}, {"height_ang": -1.1, "segregation_energy_eV": {"r2SCAN": 0.077, "PBEsol": 0.057, "RPBE": 0.026}, "r2SCAN": {"without_the_guest": {"neighbours_ang": "1 Al at 2.862, 2 Al at 2.881, 2 Sc at 2.893, 2 Al at 2.898, 2 Al at 2.917, 1 Sc at 2.929, 2 Al at 2.946"}, "neighbours_ang": "3 Sc at 2.863, 2 Al at 2.873, 2 Al at 2.878, 1 Al at 2.903, 2 Al at 2.943, 2 Al at 3.015", "move_off_the_site_ang": 0.11, "bader_charge_e": -0.9, "segregation_on_the_coarser_mesh_eV": 0.077}}, {"height_ang": -3.53, "segregation_energy_eV": {"r2SCAN": -0.029, "PBEsol": -0.025, "RPBE": -0.028}, "r2SCAN": {"without_the_guest": {"neighbours_ang": "1 Sc at 2.831, 1 Al at 2.870, 1 Al at 2.880, 3 Sc at 2.888, 2 Al at 2.897, 1 Al at 2.904, 1 Al at 2.909, 1 Al at 2.946, 1 Al at 2.965"}, "neighbours_ang": "1 Sc at 2.808, 1 Sc at 2.865, 1 Sc at 2.870, 1 Al at 2.876, 1 Sc at 2.878, 1 Al at 2.893, 1 Al at 2.900, 2 Al at 2.911, 1 Al at 2.928, 1 Al at 2.975, 1 Al at 2.988", "move_off_the_site_ang": 0.01, "bader_charge_e": -1.0, "segregation_on_the_coarser_mesh_eV": -0.033}}, {"height_ang": -10.62, "role": "the reference", "stands_at_eV": 0.0, "r2SCAN": {"without_the_guest": {"neighbours_ang": "1 Sc at 2.883, 5 Al at 2.890, 3 Sc at 2.890, 3 Al at 2.895"}, "neighbours_ang": "1 Sc at 2.866, 3 Sc at 2.873, 4 Al at 2.901, 3 Al at 2.906, 1 Al at 2.913", "move_off_the_site_ang": 0.0, "bader_charge_e": -1.0}}, {"height_ang": -10.62, "segregation_energy_eV": {"r2SCAN": 0.001}, "r2SCAN": {"without_the_guest": {"neighbours_ang": "1 Sc at 2.883, 4 Al at 2.889, 3 Sc at 2.889, 4 Al at 2.894"}, "neighbours_ang": "3 Sc at 2.871, 1 Sc at 2.874, 6 Al at 2.903, 2 Al at 2.911", "move_off_the_site_ang": 0.0, "bader_charge_e": -1.0, "segregation_on_the_coarser_mesh_eV": 0.001}}], "relaxation_volume_at_the_reference_from_the_cell's_pressure_r2SCAN_ang3": -0.8, "clean_fault_r2SCAN": {"energy_mJ_per_m2": 604, "expansion_along_the_normal_ang": 0.19, "volume_for_each_site_ang3": 17.21}, "perfect_crystal_r2SCAN": {"space_group": "Pm-3m (221)", "unstrained_cell_to_which_the_indices_refer": {"a_ang": 4.086, "b_ang": 4.086, "c_ang": 4.086, "alpha": 90.0, "beta": 90.0, "gamma": 90.0}, "bulk_modulus_at_fixed_shape_and_sites_GPa": 94}, "structures_r2SCAN": {"about": "The atoms are those nearest the guest, in Å from it, with z along the fault's normal.", "cell_ang": [[8.668, -5.004, 0.0], [0.0, 10.009, 0.0], [-1.323, -0.764, 23.809]], "at_a_height_of_-1.05_ang": ["Ga 0.000 0.000 0.000", "Al -1.371 -0.799 2.297", "Sc 1.439 2.480 -0.211", "Sc -1.434 -2.492 -0.213", "Al 2.890 -0.016 -0.059", "Al -1.455 2.512 -0.013", "Al 1.458 -2.516 -0.012", "Al -2.910 -0.006 -0.057", "Al 1.541 -0.795 2.346", "Sc -1.453 0.814 -2.465", "Al 1.434 0.812 -2.499", "Sc 0.081 1.700 2.487", "Al 0.000 -1.683 -2.503", "Al -2.812 1.703 2.292", "Al 0.078 -3.302 2.289", "Al 2.968 1.701 2.290", "Al -0.024 3.320 -2.482", "Al 2.866 -1.683 -2.484", "Al -2.911 -1.681 -2.482", "Al -4.247 -0.792 2.341", "Sc -2.806 -3.296 2.489", "Al -0.007 4.993 -0.061", "Al -1.353 4.211 2.343", "Sc 4.333 -2.508 -0.212", "Sc 0.100 -1.617 4.754", "Al -1.360 0.876 4.766", "Sc 4.316 0.818 -2.478", "Al 2.887 3.329 -2.483", "Al -2.892 3.327 -2.487", "Sc 1.428 -4.185 -2.478"], "at_the_reference": ["Ga 0.000 0.000 0.000", "Sc 1.434 -0.830 2.338", "Sc -1.437 -2.487 -0.002", "Sc 1.436 2.488 -0.002", "Sc -1.438 0.830 -2.347", "Al 1.451 -2.511 -0.002", "Al 2.901 -0.001 -0.002", "Al -2.902 0.002 0.004", "Al -1.453 2.514 0.004", "Al 1.451 0.836 -2.374", "Al 0.002 -1.674 -2.374", "Al -0.002 1.677 2.376", "Al -1.455 -0.840 2.379", "Al 2.881 1.668 2.367", "Al -2.888 -1.665 -2.362", "Al -0.006 -3.332 2.367", "Al -0.001 3.335 -2.362", "Al 2.890 -1.668 -2.365", "Al -2.897 1.671 2.370", "Sc 1.446 -0.833 -4.717", "Sc -1.447 4.171 2.353", "Al -0.001 -5.004 0.002", "Sc 4.334 -2.501 -0.002", "Al -2.889 -3.334 2.363", "Al 2.888 -3.333 2.366", "Sc -4.337 -0.834 2.353", "Sc 4.334 0.835 -2.362", "Al -2.888 3.336 -2.364", "Sc 1.444 -4.170 -2.362", "Al 2.889 3.337 -2.362"]}, "run_times": ["r²SCAN relaxation of the perfect crystal, in VASP (4 atoms): 449 s on 16 vCPUs (AMD EPYC).", "a search of a boundary's structures on the learned potential PET-MAD (40 atoms): 44 s on 16 vCPUs (AMD EPYC).", "r²SCAN relaxation of a fault, with single points of it and of the perfect crystal, in VASP (40 atoms): 6,712 s on 32 vCPUs (AMD EPYC).", "a search of a guest's sites and forms on the learned potential PET-MAD (120 atoms): 39 s on 16 vCPUs (Intel Xeon).", "r²SCAN runs of the wide cell without a guest, in VASP, 2 runs (120 atoms): 6,890 to 8,049 s each on 32 vCPUs (AMD EPYC).", "r²SCAN relaxation and single point of a guest at one site, in VASP, 5 runs (120 atoms): 7,611 to 11,900 s each on 32 vCPUs (AMD EPYC, Intel Xeon).", "PBEsol search for the perfect crystal's volume, in VASP (4 atoms): 79 s on 16 vCPUs (AMD EPYC).", "PBEsol single points on r²SCAN's structures, in VASP, 4 runs (120 atoms): 2,120 to 4,518 s each on 32 vCPUs (AMD EPYC, Intel Xeon).", "RPBE search for the perfect crystal's volume, in VASP (4 atoms): 104 s on 16 vCPUs (AMD EPYC).", "RPBE single points on r²SCAN's structures, in VASP, 4 runs (120 atoms): 2,991 to 4,685 s each on 32 vCPUs (AMD EPYC)."]}